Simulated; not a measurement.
{"formula": "ScMg3Pt12", "space_group": "P4/mmm", "property": "Bader charges", "method": {"name": "r²SCAN, with Bader's analysis of the density", "program": "our DFT code", "known_error": "In our tests on over 100 crystals, our DFT code's and VASP's mean charges of an element differed by 0.01 e in the median, and by about 0.3 e at most, in perchlorates, where our DFT code's match a calculation with all the electrons."}, "notes": ["A Bader charge is not an oxidation state: in a salt it's usually smaller, and in an alloy it also counts how the atoms share the space.", "Our own script averages the atoms' charges, and gives any maximum of the density on a bond between two like atoms of a non-metal or metalloid to those atoms.", "Electrons between the atoms, as in an electride, count as an atom's unless the density has a maximum there.", "The values leave out spin–orbit coupling."], "structure": {"cell": {"a": 3.941, "c": 15.76}, "sites": [["Sc", "1a", 0, 0, 0], ["Mg", "1b", 0, 0, 0.5], ["Mg", "2g", 0, 0, 0.2522], ["Pt", "1c", 0.5, 0.5, 0], ["Pt", "1d", 0.5, 0.5, 0.5], ["Pt", "2h", 0.5, 0.5, 0.2512], ["Pt", "4i", 0, 0.5, 0.1268], ["Pt", "4i", 0, 0.5, 0.3757]], "relaxed_in": "r²SCAN", "starting_structure": "a guess, made by putting other elements into another crystal's structure, and relaxing or resizing it with learned potentials"}, "values": {"mean_charges_e": {"Sc": 1.71, "Mg": 1.66, "Pt": -0.56}, "mean_basin_volumes_Å3": {"Sc": 9.0, "Mg": 4.9, "Pt": 18.4}}, "ground_state": {"method": "r²SCAN", "program": "our DFT code", "energy_above_hull_meV_per_atom": 2, "magnetic_order": "none"}, "run_times": {"this_property": ["Our DFT code, r²SCAN single point with Bader charges (16 atoms, 864 k-points): 31 s on 16 vCPUs (Intel Xeon)."]}}